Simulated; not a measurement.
{"property": "local vibrational modes of a defect", "host": "silicon", "formula": "Si", "defect": "C on a site of Si paired with an interstitial Co", "symbol": "C_Si–Co_i", "charge": "0", "space_group_of_the_host": "Fd-3m", "series": ["Local modes of C on a site of Si paired with another defect, in silicon", "Local modes of C_Si–Co_i in silicon, by charge", "Local modes of C_Si–Co_i(0) across hosts"], "method": "Every value is calculated by DFT, and not measured, in the plane-wave PAW program VASP 6.6.1, and is in the meta-GGA r²SCAN unless it's under another method's name. The cell has 216 sites, on the lattice of r²SCAN in our DFT code, with one mean-value k-point, a cutoff of 500 eV and the PAW files C_GW_new, Co_pv and Si. Each run began with a rough one in PBEsol. The form and spin that it starts from were the lowest at this charge in HSE06, in a search of many sites, shapes and spins in our DFT code, on an earlier build, in which this charge is stable for some Fermi levels. That leaves out states whose carrier spreads into the host's bands. Such a search misses a lower form in about 4% of cases. r²SCAN relaxed that start, and moved the light atom (C#1) by ±0.02 Å along three axes. The other force constants began as the perfect supercell's in r²SCAN, with guessed springs for new bonds. Those that a local mode needs were then calculated, by further moves along it, until at least 95% of it lay along calculated moves. That analysis is by our own code. To compare methods, r²SCAN, the screened hybrid HSE06 and the GGAs PBEsol and RPBE were each set to relax the defect in a cell of 64 sites with one k-point, and to move it there along the highest of those modes, up to three (only the highest of a degenerate set), allowing for a small change in their shape. All keep that one lattice. Each method's own would change its values. There is no dispersion term, spin–orbit coupling, temperature or zero-point expansion of the lattice.", "lab_check": "For modes of heavier atoms, r²SCAN passed a check against 45 measured lines in semiconductors, with none in an oxide. It found no mode for one. Its harmonic values of the rest were 2.0% off on average and 9% at worst, and its changes between defects in one host were 8% off, with the right sign in 269 of the 270 that were over 3%. HSE06 was about 2% off, and PBEsol and RPBE 3 to 4% too low. Over both H and heavier atoms, 45 isotope shifts were 4.6% off. Most of the measured lines were read in abstracts, reviews and tables, and no mode in a gap of the host's bands was among them.", "known_error": "In four defects in silicon, a 2×2×2 k-mesh changed the local modes in this cell by at most 1.3%. But it changed the two of H beside Pt by 6% and 25%, and H beside Ag didn't converge on it, so a defect with a deep level and a soft bond can be much further off. Harder PAW files at 950 eV changed 115 defects' modes by 0.5% on average and 7% at most. Moving every atom changed three defects' by at most 0.2%. A mode near a band's edge can count as local in one cell and not in another, and one can be missed if it's weakly localised, above all in a gap, or if it lies mostly on a displaced neighbour. Under 1,000 cm⁻¹ HSE06's values, which come from its forces, are now and then rough. ", "definitions": "A local mode here lies outside the perfect crystal's phonon bands (over 1% above their top, or in a gap and 2.5% clear of them), and has at least 30% of its kinetic energy on the light atoms and their neighbours. The defect's other atoms may have modes of their own, which are given apart, and only where they were calculated and lie over 2% above the bands. The point group is that of the atoms within about 3 Å of the defect, to 0.05 Å. Modes that it makes degenerate are given as one, at their mean, since the cell's shape and its k-points can split them, and can lower the point group too. Wavenumbers are harmonic unless they're called anharmonic, and are for each element's commonest isotope. Whether a mode shows in infrared absorption or Raman scattering isn't calculated. A light atom's force constants and own wavenumbers are with every other atom held, along its three principal axes, and aren't lines of a spectrum. Its quartiles are those of the wavenumbers among which its kinetic energy along that axis is shared once all atoms move. Inside the host's bands these are rough, since they rest mostly on the perfect crystal's force constants, and are no sharp lines. A small v is a vacancy.", "notes": ["The partly guessed force constants suggest a further mode above the host's bands, on the defect's other atoms. It wasn't calculated, and may be false."], "structure_in_r²SCAN": {"shape": "One Co lies between the sites, with 9 Si at 2.34 to 2.64 Å. One C lies on a 4-fold site of Si, with 4 Si at 1.98 to 1.99 Å. Those two atoms are 3.13 Å apart.", "point_group": "C2v", "atoms_Å": {"C#1": "0.000 0.000 0.000", "Si#2": "1.172 1.172 1.079", "Si#3": "-1.176 -1.176 1.074", "Si#4": "1.061 -1.067 -1.309", "Si#5": "-1.067 1.061 -1.309", "Co#6": "-0.002 -0.002 -3.128"}, "largest_force_left_eV/Å": 0.005}, "electrons_in_r²SCAN": {"net_spin_μB": 1, "moments_in_the_atoms'_spheres_μB": {"Co#6": 1.0}, "least_gap_within_one_spin_at_the_k_point_eV": 0.79, "energies_of_other_net_spins_above_it_unrelaxed_with_64_sites_and_one_k_point_eV": {"3 μB": 0.83}}, "top_of_the_host's_phonon_bands_in_r²SCAN": "519 cm⁻¹, from the force constants of a perfect cell of 216 sites.", "local_modes": [{"r²SCAN_wavenumber_cm⁻¹": 636, "degeneracy": 1, "lies": "23% above the host's phonon bands", "shares_of_its_kinetic_energy": {"C#1": 0.82, "Si#2": 0.09, "Si#4": 0.03, "Si#5": 0.03}, "moves_for_a_longest_of_1": {"C#1": "-0.43 -0.43 -0.79", "Si#2": "0.12 0.11 0.15", "Si#3": "0.05 0.05 0.04", "Si#4": "-0.03 0.09 0.09", "Si#5": "0.09 -0.03 0.09"}, "changes_of_bonds_with_those_moves": {"C#1–Si#2": 1.16, "C#1–Si#3": -0.12, "C#1–Si#4": -0.64, "C#1–Si#5": -0.64}, "direction_of_C#1's_move": "17° from a ⟨111⟩ direction", "isotopes_in_r²SCAN": [{"change": "¹³C in place of ¹²C at C#1", "wavenumber_cm⁻¹": 616, "shift_cm⁻¹": -20.2}, {"change": "³⁰Si in place of ²⁸Si at Si#2", "wavenumber_cm⁻¹": 634, "shift_cm⁻¹": -1.8}], "by_method_with_64_sites_and_one_k_point_cm⁻¹": {"r²SCAN": 634, "HSE06": 651, "PBEsol": 642, "RPBE": 632}, "methods'_range_as_%_of_their_mean": 2.9}, {"r²SCAN_wavenumber_cm⁻¹": 629, "degeneracy": 1, "lies": "21% above the host's phonon bands", "shares_of_its_kinetic_energy": {"C#1": 0.81, "Si#3": 0.1, "Si#2": 0.03, "Si#4": 0.02, "Si#5": 0.02}, "moves_for_a_longest_of_1": {"C#1": "0.56 0.55 -0.62", "Si#2": "-0.08 -0.08 0.01", "Si#3": "-0.13 -0.13 0.14", "Si#4": "-0.08 0.01 0.07", "Si#5": "0.01 -0.08 0.07"}, "changes_of_bonds_with_those_moves": {"C#1–Si#2": -0.41, "C#1–Si#3": 1.23, "C#1–Si#4": -0.5, "C#1–Si#5": -0.5}, "direction_of_C#1's_move": "3° from a ⟨111⟩ direction", "isotopes_in_r²SCAN": [{"change": "¹³C in place of ¹²C at C#1", "wavenumber_cm⁻¹": 610, "shift_cm⁻¹": -19.9}, {"change": "³⁰Si in place of ²⁸Si at Si#3", "wavenumber_cm⁻¹": 627, "shift_cm⁻¹": -2.1}], "by_method_with_64_sites_and_one_k_point_cm⁻¹": {"r²SCAN": 606, "HSE06": 617, "PBEsol": 603, "RPBE": 604}, "methods'_range_as_%_of_their_mean": 2.2}, {"r²SCAN_wavenumber_cm⁻¹": 595, "degeneracy": 1, "lies": "15% above the host's phonon bands", "shares_of_its_kinetic_energy": {"C#1": 0.8, "Si#4": 0.06, "Si#5": 0.06, "Si#2": 0.03, "Si#3": 0.02}, "moves_for_a_longest_of_1": {"C#1": "0.71 -0.71 0.00", "Si#2": "-0.08 0.08 0.00", "Si#3": "-0.08 0.08 0.00", "Si#4": "-0.12 0.12 0.07", "Si#5": "-0.12 0.12 -0.07"}, "changes_of_bonds_with_those_moves": {"C#1–Si#4": -0.93, "C#1–Si#5": 0.93}, "direction_of_C#1's_move": "0° from a ⟨110⟩ direction", "isotopes_in_r²SCAN": [{"change": "¹³C in place of ¹²C at C#1", "wavenumber_cm⁻¹": 577, "shift_cm⁻¹": -18.4}], "by_method_with_64_sites_and_one_k_point_cm⁻¹": {"r²SCAN": 592, "HSE06": 618, "PBEsol": 598, "RPBE": 591}, "methods'_range_as_%_of_their_mean": 4.6}], "light_atoms_in_r²SCAN": [{"atom": "C#1", "neighbours_Å": {"Si#2": 1.977, "Si#3": 1.98, "Si#4": 1.994, "Si#5": 1.994}, "principal_axes": [{"axis": "0.27 0.27 0.93", "force_constant_eV/Å²": 15.3, "own_wavenumber_cm⁻¹": 588, "quartiles_cm⁻¹": [640, 640, 640]}, {"axis": "0.66 0.65 -0.38", "force_constant_eV/Å²": 14.8, "own_wavenumber_cm⁻¹": 580, "quartiles_cm⁻¹": [630, 630, 630]}, {"axis": "0.71 -0.71 0.00", "force_constant_eV/Å²": 13.3, "own_wavenumber_cm⁻¹": 549, "quartiles_cm⁻¹": [600, 600, 600]}]}], "bonds_by_method_with_64_sites_and_one_k_point_Å": {"mean from C#1 to Si#2, Si#3, Si#4 and Si#5": {"r²SCAN": 1.997, "HSE06": 1.994, "PBEsol": 1.985, "RPBE": 1.996}}, "host_crystal": {"primitive_cell_Å": ["0.0000 2.7221 -2.7221", "-2.7221 -2.7221 0.0000", "0.0000 2.7221 2.7221"], "supercell_matrices": {"216 sites": [[-3, -6, -3], [-3, 0, 3], [-3, 0, -3]], "64 sites": [[-2, -4, -2], [-2, 0, 2], [-2, 0, -2]]}}, "run_times": ["r²SCAN relaxation, force constants and local modes, in VASP, in the main cell (217 atoms): 13,400 s on 32 vCPUs (Intel Xeon).", "r²SCAN relaxation and displacements, in VASP, in the small cell (65 atoms): 1,128 s on 16 vCPUs (AMD EPYC).", "HSE06 relaxation and displacements, in VASP, in the small cell, begun again by direct minimisation as density mixing had failed (65 atoms): 6,715 s on 32 vCPUs (AMD EPYC).", "PBEsol relaxation and displacements, in VASP, in the small cell (65 atoms): 327 s on 16 vCPUs (AMD EPYC).", "RPBE relaxation and displacements, in VASP, in the small cell (65 atoms): 382 s on 16 vCPUs (AMD EPYC).", "r²SCAN single point at another spin, in VASP, in the small cell (65 atoms): 84 s on 16 vCPUs (AMD EPYC)."]}